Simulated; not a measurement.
{"property": "nucleation of a metal on a surface: a small cluster, flat against heaped", "metal": "Cu", "atoms": 5, "substrate": "Mo(110)", "series": ["Cu clusters on Mo(110), by the number of atoms", "Clusters of 5 atoms on Mo(110), by the metal", "Clusters of 5 Cu atoms, by the substrate"], "slab": "The slab was cut from the bulk crystal, and its lowest 48 atoms are held. Its cell has 96 atoms.", "method": "Plane-wave PAW DFT, with a dipole correction, a 3×3 k-mesh and 0.15 eV of Gaussian smearing, from which the energies are extrapolated to none. r²SCAN+rVV10 (cutoff 450 eV) chose the structures. RPBE (420 eV) and PBEsol (420 eV) relaxed those again wherever they give a value, with no wider search. Each of these has its own lattice constant. In the DFT code each final energy had a search for lower electronic states with collinear spins, which doesn't try every magnetic order. There is no spin–orbit, zero-point or thermal term, and no vibrations were calculated. The free atom is in each method's lowest state, which needn't be the real atom's.", "search": "The learned potentials PET-MAD-S v1.6.0 and PET-OMat-S v1.0.0 (with D3) relaxed 200 random, grown and altered starts, and any that split or came within 4.3 Å of its periodic image was dropped. r²SCAN+rVV10 at 450 eV on a 2×2 k-mesh shifted off Γ began to relax 16 of their low structures, and went on with 6, of which 2 had the full settings. A potential also chose some of the relaxations' steps, but every structure here ends on DFT's own forces (at most 0.06 eV/Å, or 0.08 in the other relaxed methods).", "definitions": "A cluster is heaped if an atom sits on top of others, or stands over 1.2 Å above one and clearly further from the slab, so an upright one counts. Any other is called flat, and can be tilted, puckered or even three-dimensional. Either may be a saddle. One under which a bond of the slab has parted counts apart, as reacted. Reactions, alloying and defects weren't searched for. But for their difference, the energies are of the lower of flat and heaped, and a positive binding is a gain.", "known_errors": "This method missed our own marks against measurements. In r²SCAN+rVV10, dimers' binding on metals had a median error of 47% (0.09 eV; always guessing the measured median gives 34%), too strong in 6 of 14, with the right sign in 10 of 11 changes over 0.1 eV. Lone atoms' binding, nearly all on metals, had a median error of 26% (0.53 eV; always guessing the measured median gives 15%), too strong in 21 of 26, with the right sign in 48 of 62 changes over 0.1 eV. Whether the flat cluster of six is the lower gave the observed wetting in 50 of 59 pairs, and wrongly said 'wets' in 9 and 'does not wet' in 0, while guessing that metals alone are wetted gets 50. No nitride, silica or passivated face was among these. A search of twice the effort from another seed, on 25 random pairs of this sort, ended over 0.1 eV lower for 8 of 129 structures and as much higher for 1 (by at most 1.2 eV, or 11% of that one's binding against free atoms). It found 6 forms that the first hadn't, and missed 3. With a denser mesh (and a metal one layer thicker) or a wider sheet, the binding per atom of 12 clusters of four against free atoms moved by at most 0.09 eV (2%). Heaped less flat moved by at most 0.11 eV (10% of its mean size), but for one case whose new search missed the lowest heap, by 2.0 eV.", "energies_eV": {"heaped less flat, for the whole cluster (positive if flat is lower)": {"r²SCAN+rVV10": 1.0, "RPBE": 0.86, "PBEsol": 0.99}, "binding per atom, against lone adatoms": {"r²SCAN+rVV10": 0.3, "RPBE": 0.18, "PBEsol": 0.29}, "binding of the last atom, against a lone adatom": {"r²SCAN+rVV10": 0.41, "RPBE": 0.27, "PBEsol": 0.4}, "energy per atom over the bulk metal": {"r²SCAN+rVV10": 0.08, "RPBE": -0.09, "PBEsol": 0.04}, "binding per atom, against free atoms": {"r²SCAN+rVV10": 4.05, "RPBE": 3.13, "PBEsol": 4.03}, "binding against two clusters, of 3 and 2 atoms": {"r²SCAN+rVV10": 0.61, "RPBE": 0.38, "PBEsol": 0.58}}, "agreement_on_the_sign": {"heaped less flat, for the whole cluster (positive if flat is lower)": "all 3 methods agree", "binding per atom, against lone adatoms": "all 3 methods agree"}, "structures_in_r²SCAN+rVV10": {"surface_cell_ang": [[10.89, -7.7], [7.26, 10.27]], "flat": {"shape": "planar", "raised_atoms": 0, "distances_between_neighbours_ang": [2.5, 2.5, 2.5, 2.53, 2.54, 2.85, 2.96], "each_atom's_nearest_in_the_slab_ang": ["Mo 2.51, Mo 2.51, Mo 2.80", "Mo 2.44, Mo 2.62", "Mo 2.50, Mo 2.60", "Mo 2.45, Mo 2.65, Mo 2.74", "Mo 2.49, Mo 2.60, Mo 2.80"], "heights_over_the_clean_slab's_highest_atom_but_H_ang": [1.91, 1.98, 1.99, 1.96, 1.96], "largest_move_of_a_slab_atom_but_H_ang": 0.11, "bader_charge_e": -1.14, "atoms'_Hirshfeld_moments_muB": [0.0, 0.0, 0.0, 0.0, 0.0], "moment_of_the_cell_muB": 0.0, "work_function_eV": 4.54, "binding_within_the_cluster_lifted_off_and_frozen_eV": 8.15, "binding_of_that_frozen_cluster_to_the_slab_eV": 12.11, "distance_to_its_periodic_image_ang": 8.4, "atoms_from_its_middle_ang": ["Cu 2.35 -0.88 -0.05", "Cu 1.49 1.50 0.01", "Cu -0.14 -0.97 0.03", "Cu -2.64 -1.00 0.00", "Cu -1.05 1.35 0.00"], "nearest_slab_atoms_ang": ["Mo 0.67 0.31 -1.96", "Mo -2.12 0.32 -1.99", "Mo 1.51 -2.33 -1.92", "Mo 3.45 0.38 -1.93", "Mo -1.20 -2.33 -1.92", "Mo -0.22 2.93 -1.90", "Mo 2.50 2.93 -1.94", "Mo -3.93 -2.28 -1.94", "Mo 4.23 -2.22 -1.90", "Mo -2.94 2.85 -1.91", "Mo -4.79 0.30 -1.92"]}, "heaped": {"shape": "three-dimensional", "raised_atoms": 1, "distances_between_neighbours_ang": [2.33, 2.33, 2.48, 2.48, 2.55, 2.55, 2.55, 2.55], "each_atom's_nearest_in_the_slab_ang": ["Mo 2.58, Mo 2.58, Mo 2.76", "Mo 2.49, Mo 2.54", "Mo 3.54", "Mo 2.49, Mo 2.54", "Mo 2.58, Mo 2.58, Mo 2.77"], "heights_over_the_clean_slab's_highest_atom_but_H_ang": [1.99, 1.93, 3.56, 1.93, 1.99], "largest_move_of_a_slab_atom_but_H_ang": 0.1, "bader_charge_e": -0.93, "atoms'_Hirshfeld_moments_muB": [0.0, 0.0, 0.0, 0.0, 0.0], "moment_of_the_cell_muB": 0.0, "work_function_eV": 4.5, "binding_within_the_cluster_lifted_off_and_frozen_eV": 8.63, "binding_of_that_frozen_cluster_to_the_slab_eV": 10.62, "distance_to_its_periodic_image_ang": 9.2, "atoms_from_its_middle_ang": ["Cu -1.58 1.11 -0.29", "Cu 0.96 1.36 -0.35", "Cu 0.00 0.00 1.27", "Cu -0.96 -1.36 -0.35", "Cu 1.58 -1.11 -0.29"], "nearest_slab_atoms_ang": ["Mo -1.86 -2.63 -2.30", "Mo 1.86 2.63 -2.30", "Mo 0.00 0.00 -2.27", "Mo 2.77 0.06 -2.24", "Mo 0.86 -2.63 -2.24", "Mo -0.87 2.63 -2.24", "Mo -2.77 -0.06 -2.24", "Mo 3.56 -2.52 -2.22", "Mo -3.56 2.52 -2.22"]}}, "lone_adatom": {"binding_against_the_free_atom_eV": {"r²SCAN+rVV10": 3.75, "RPBE": 2.95, "PBEsol": 3.74}, "in_r²SCAN+rVV10": {"each_atom's_nearest_in_the_slab_ang": ["Mo 2.50, Mo 2.50"], "heights_over_the_clean_slab's_highest_atom_but_H_ang": [1.89], "largest_move_of_a_slab_atom_but_H_ang": 0.05, "bader_charge_e": -0.27, "atoms'_Hirshfeld_moments_muB": [0.0], "moment_of_the_cell_muB": 0.0, "work_function_eV": 4.65}}, "free_atom's_unpaired_electrons": {"r²SCAN+rVV10": 1.0, "RPBE": 1.0, "PBEsol": 1.0}, "bulk_metal_cohesive_energy_eV": {"r²SCAN+rVV10": 4.14, "RPBE": 3.04, "PBEsol": 4.08}, "clean_slab_in_r²SCAN+rVV10": {"work_function_eV": 4.75}, "other_runs": "Those of the lone adatom, the clean slab and the other references are in this pair's record of two atoms, and each smaller cluster's in its own.", "run_times": ["search for a cluster's structures on the learned potential PET-MAD-S v1.6.0 (101 atoms): 525 s on 8 vCPUs (AMD EPYC).", "search for a cluster's structures on the learned potential PET-OMat-S v1.0.0 (101 atoms): 396 s on 8 vCPUs (AMD EPYC).", "r²SCAN+rVV10 points of a first look at a cluster (first steps chosen on PET-MAD-S v1.6.0, corrected to them), in the DFT code, 8 runs (101 atoms): 267 to 372 s each on 8 vCPUs (AMD EPYC, Intel Xeon).", "r²SCAN+rVV10 points of a first look at a cluster (first steps chosen on PET-OMat-S v1.0.0, corrected to them), in the DFT code, 8 runs (101 atoms): 172 to 356 s each on 8 vCPUs (AMD EPYC, Intel Xeon).", "r²SCAN+rVV10 points that relax a cluster (first steps chosen on PET-MAD-S v1.6.0, corrected to them), in the DFT code, 4 runs (101 atoms): 155 to 235 s each on 8 vCPUs (AMD EPYC, Intel Xeon).", "r²SCAN+rVV10 points that relax a cluster, with the search for lower states (first steps chosen on PET-OMat-S v1.0.0, corrected to them), in the DFT code (101 atoms): 470 s on 32 vCPUs (AMD EPYC).", "r²SCAN+rVV10 points that relax a cluster, with the search for lower states (first steps chosen on PET-MAD-S v1.6.0, corrected to them), in the DFT code (101 atoms): 457 s on 32 vCPUs (AMD EPYC).", "RPBE points that relax a cluster, with the search for lower states (first steps chosen on PET-OMat-S v1.0.0, corrected to them), in the DFT code (101 atoms): 292 s on 32 vCPUs (AMD EPYC).", "PBEsol points that relax a cluster, with the search for lower states (first steps chosen on PET-OMat-S v1.0.0, corrected to them), in the DFT code (101 atoms): 332 s on 32 vCPUs (AMD EPYC).", "r²SCAN+rVV10 single points of a cluster lifted off its slab, with the search for lower states, in the DFT code, 2 runs (5 atoms): 68 to 176 s each on 8 vCPUs (AMD EPYC, Intel Xeon).", "RPBE points that relax a cluster, with the search for lower states (first steps chosen on PET-MAD-S v1.6.0, corrected to them), in the DFT code (101 atoms): 319 s on 32 vCPUs (AMD EPYC).", "PBEsol points that relax a cluster, with the search for lower states (first steps chosen on PET-MAD-S v1.6.0, corrected to them), in the DFT code (101 atoms): 305 s on 32 vCPUs (AMD EPYC)."]}